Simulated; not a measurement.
{"subject": "Segregation of Cu to the Σ3 (112)[1-10] symmetric tilt boundary of Rh (fcc)", "series": ["Guests at the Σ3 (112)[1-10] symmetric tilt boundary of Rh (fcc), in which the guest changes", "Cu at the grain boundaries of Rh (fcc), in which the boundary changes", "Cu at the Σ3 (112)[1-10] symmetric tilt boundary of fcc metals, in which the host changes"], "method": "Plane-wave PAW r²SCAN, at a cutoff of 450 eV, with no spin–orbit coupling, zero-point energy or entropy. The periodic cell has 128 sites and one guest for every 0.71 nm² of the boundary, 8.5 Å from its images. Its size is fixed, and its second boundary, whose atoms are held, is 12.6 Å away. The learned potential PET-MAD proposed forms at the boundary from 20 starts. r²SCAN relaxed 6 of those forms, mostly the likeliest to be lowest. The perfect crystal, in a cell of 108 sites, was searched likewise. The starts had the guest both on sites and in holes, and an atom that it replaces goes to the perfect crystal. A guest beside a vacancy wasn't tried, and a large one may lie lower there. Relaxations ran to 0.015 eV/Å, looser than the program's default, on 5 k-points with a Gaussian smearing of 0.25 eV. Each energy is a single point on 33 k-points, at a smearing of 0.15 eV, with a search for lower electronic states, extrapolated to no smearing. In those the program solves a few k-points and interpolates to the rest, which isn't its default, and the search's trials take a coarser mesh. The other cells' meshes are about as dense. The other methods are such single points on r²SCAN's lowest structures, scaled to their own volume of Rh: PBEsol (360 eV, lengths × 0.9943) and RPBE (360 eV, lengths × 1.0142). Neighbours are an element's atoms up to 1.25 times as far as its nearest. A segregation energy is a form's energy less that of the guest's lowest form in the perfect crystal, so a negative one means that the boundary binds it. Whether the guest would dissolve or precipitate isn't tested.", "known_errors": "In our tests on 14 cases in metals, twice the area moved the lowest segregation energy by 0.04 eV on average (6% of the mean size, and at most 0.20 eV), and the change in the work of separation by 0.05 eV on average (5% of the mean size, and at most 0.39 eV). Harder searches on other potentials found a form over 0.05 eV lower, in the bulk or at the boundary, in none of 40 random cases, and on the faces in 1 of 40.", "lab_check": "This sort missed its lab check, of segregation energies in metals. Differences between guests' enthalpies in one metal were off by 0.43 eV, or 139% of their measured size. The median of three of our higher-energy boundaries stood for a polycrystal. Ours is the lowest site's energy at 0 K, while a measurement is made hot, and averages over many sites.", "clean_boundary": {"method": "r²SCAN", "crystal": "fcc", "sigma": 3, "disorientation_deg": 60.0, "energy_J_m2": 0.969, "excess_volume_A": 0.21, "work_of_separation_J_m2": 4.25, "roomiest_hole_radius_A": 2.03, "roomiest_hole_radius_in_the_bulk_A": 1.9, "repeat_in_coincidence_cells": 1, "found_by": "A search of 2,551 trials on interatomic potentials, ranked by the learned PET-MAD, varied the grains' slide, the boundary's number of atoms and its repeat, at the crystal's composition. r²SCAN relaxed the lowest candidates, and this is the lowest of those that ended soundly, or the simplest that ties with it."}, "in_the_perfect_crystal": [{"form": "in place of Rh", "r²SCAN": {"site_without_the_guest": {"neighbours": "12 Rh at a mean 2.69 Å", "Voronoi_volume_A3": 13.7}, "guest_to_neighbours_A": {"Rh": [2.68, 2.68, 2.68, 2.68, 2.68, 2.68, 2.68, 2.68, 2.68, 2.68, 2.68, 2.68]}, "guest_Voronoi_volume_A3": 13.6, "largest_move_of_the_host_A": 0.01, "guest_Bader_charge_e": 0.24}}], "at_the_boundary": [{"form": "in place of Rh, 1.4 Å from the plane", "such_places_per_nm2": 11.31, "r²SCAN": {"site_without_the_guest": {"neighbours": "11 Rh at a mean 2.65 Å", "Voronoi_volume_A3": 13.8}, "guest_to_neighbours_A": {"Rh": [2.57, 2.57, 2.63, 2.63, 2.63, 2.63, 2.64, 2.65, 2.65, 2.71, 2.71]}, "guest_Voronoi_volume_A3": 13.6, "largest_move_of_the_host_A": 0.04, "guest_Bader_charge_e": 0.2, "segregation_energy_eV": -0.15}}, {"form": "in place of Rh, 3.6 Å from the plane", "such_places_per_nm2": 11.31, "r²SCAN": {"site_without_the_guest": {"neighbours": "12 Rh at a mean 2.69 Å", "Voronoi_volume_A3": 13.7}, "guest_to_neighbours_A": {"Rh": [2.64, 2.64, 2.65, 2.65, 2.65, 2.66, 2.66, 2.7, 2.7, 2.7, 2.7, 2.78]}, "guest_Voronoi_volume_A3": 13.6, "largest_move_of_the_host_A": 0.04, "guest_Bader_charge_e": 0.24, "segregation_energy_eV": -0.13}}, {"form": "in place of Rh, 0.5 Å from the plane", "such_places_per_nm2": 11.31, "r²SCAN": {"site_without_the_guest": {"neighbours": "10 Rh at a mean 2.65 Å", "Voronoi_volume_A3": 14.6}, "guest_to_neighbours_A": {"Rh": [2.56, 2.56, 2.63, 2.63, 2.65, 2.65, 2.68, 2.69, 2.69, 2.73]}, "guest_Voronoi_volume_A3": 14.5, "largest_move_of_the_host_A": 0.02, "guest_Bader_charge_e": 0.22, "segregation_energy_eV": -0.08}}, {"form": "in place of Rh, 2.0 Å from the plane (the roomiest site)", "such_places_per_nm2": 11.31, "r²SCAN": {"site_without_the_guest": {"neighbours": "11 Rh at a mean 2.70 Å", "Voronoi_volume_A3": 14.8}, "guest_to_neighbours_A": {"Rh": [2.65, 2.66, 2.66, 2.68, 2.68, 2.69, 2.69, 2.72, 2.73, 2.73, 2.77]}, "guest_Voronoi_volume_A3": 14.7, "largest_move_of_the_host_A": 0.03, "guest_Bader_charge_e": 0.23, "segregation_energy_eV": -0.06}}, {"form": "in place of Rh, 2.8 Å from the plane (the tightest site)", "such_places_per_nm2": 11.31, "r²SCAN": {"site_without_the_guest": {"neighbours": "12 Rh at a mean 2.68 Å", "Voronoi_volume_A3": 13.6}, "guest_to_neighbours_A": {"Rh": [2.63, 2.63, 2.65, 2.65, 2.66, 2.66, 2.69, 2.69, 2.69, 2.69, 2.7, 2.7]}, "guest_Voronoi_volume_A3": 13.5, "largest_move_of_the_host_A": 0.03, "guest_Bader_charge_e": 0.23, "segregation_energy_eV": -0.02}}, {"form": "interstitial, 0.5 Å from the plane", "such_places_per_nm2": 11.31, "r²SCAN": {"nearest_site_of_the_clean_cell_A": 1.99, "guest_to_neighbours_A": {"Rh": [2.27, 2.31, 2.31, 2.39, 2.39, 2.46, 2.46, 2.62]}, "guest_Voronoi_volume_A3": 11.5, "largest_move_of_the_host_A": 0.3, "guest_Bader_charge_e": 0.14, "segregation_energy_eV": 1.61}}], "lowest_form": {"segregation_energy_eV": {"r²SCAN": -0.15, "PBEsol": -0.17, "RPBE": -0.12}, "agreement": "The methods agree on the sign. In r²SCAN, PBEsol and RPBE the boundary binds the guest. They span 0.05 eV, or 29% of the largest."}, "cohesion": {"method": "The cell is parted at the weakest cut that was found for the clean boundary (others may be as weak) by 13 Å of vacuum, with a dipole correction, and relaxed. The change in the work of separation is the guest's energy on the faces less that in its lowest form at the boundary (Rice and Wang's measure), so a positive one strengthens it and a negative one embrittles it. This is ideal brittle parting, with no plasticity, and it matters only as far as the guest gathers there. r²SCAN relaxed 3 of the potential's forms on the faces.", "lab_check": "This sort passed its lab check, of the sign of a guest's effect on cohesion in metals. Most of those measurements are loose, and the size of the change is unchecked.", "with_the_guest_in_its_lowest_form_on_or_just_under_either_face": {"form": "in place of Rh, in the outermost plane of a face", "r²SCAN": {"site_without_the_guest": {"neighbours": "7 Rh at a mean 2.64 Å"}, "guest_to_neighbours_A": {"Rh": [2.56, 2.56, 2.61, 2.61, 2.65, 2.71, 2.72]}, "largest_move_of_the_host_A": 0.03, "guest_Bader_charge_e": 0.14, "change_in_work_function_eV": -0.03, "segregation_energy_eV": -0.6}, "change_in_work_of_separation_eV_per_guest": {"r²SCAN": -0.45, "PBEsol": -0.53, "RPBE": -0.47}, "at_this_coverage": {"r²SCAN": {"J_m2": -0.1, "percent_of_the_clean_work": -2.4}}, "agreement": "The methods agree on the sign. In r²SCAN, PBEsol and RPBE it lowers the work of separation of the boundary. They span 0.08 eV, or 15% of the largest."}, "with_the_guest_left_where_that_cut_finds_it": {"form": "in place of Rh, 0.7 Å beneath the outermost plane of a face, though open to the vacuum", "r²SCAN": {"site_without_the_guest": {"neighbours": "9 Rh at a mean 2.66 Å"}, "guest_to_neighbours_A": {"Rh": [2.61, 2.61, 2.62, 2.62, 2.68, 2.69, 2.69, 2.7, 2.73]}, "largest_move_of_the_host_A": 0.06, "guest_Bader_charge_e": 0.2, "change_in_work_function_eV": -0.03, "segregation_energy_eV": -0.36}, "change_in_work_of_separation_eV_per_guest": {"r²SCAN": -0.21, "PBEsol": -0.23, "RPBE": -0.24}, "at_this_coverage": {"r²SCAN": {"J_m2": -0.05, "percent_of_the_clean_work": -1.1}}, "agreement": "The methods agree on the sign. In r²SCAN, PBEsol and RPBE it lowers the work of this parting, which isn't the easiest. They span 0.03 eV, or 12% of the largest."}}, "structure": {"about": "The lowest form at the boundary, relaxed in r²SCAN, in Å, from the guest outwards. The boundary is normal to z.", "cell": [[5.375, 6.583, 0.0], [-5.375, 6.583, 0.0], [0.0, 0.0, 25.238]], "atoms": "Cu 0.00 0.00 0.00; Rh 1.33 1.13 1.89; Rh -1.34 1.13 1.89; Rh 1.35 -0.01 -2.25; Rh -1.35 -0.01 -2.25; Rh 1.34 -2.10 0.84; Rh -1.34 -2.10 0.84; Rh 0.00 -2.21 -1.44; Rh -1.34 2.21 -0.59; Rh 1.34 2.21 -0.59; Rh 2.71 -0.02 0.02; Rh -2.71 -0.02 0.02; Rh 0.00 2.18 -2.94; Rh -2.68 -2.21 -1.43; Rh 2.68 -2.21 -1.43; Rh 1.35 -1.10 3.35; Rh -1.35 -1.10 3.35; Rh 0.00 3.25 2.70; Rh 0.00 -3.31 2.69; Rh 0.00 1.07 4.17; Rh -2.68 2.19 -2.95; Rh 2.69 2.19 -2.95; Rh 0.00 -0.02 -4.57; Rh -1.34 -2.21 -3.77; Rh 1.34 -2.21 -3.77; Rh -1.34 -4.36 -0.58; Rh 1.34 -4.36 -0.58; Rh 4.03 1.14 1.91; Rh -4.03 1.14 1.91; Rh 0.00 4.37 -1.43; Rh -4.03 0.00 -2.27; Rh 4.03 0.00 -2.27; Rh 1.34 4.44 0.85; Rh -1.34 4.45 0.85; Rh -2.69 3.26 2.70; Rh 2.69 3.26 2.70; Rh 2.69 1.07 4.18; Rh -2.69 1.07 4.18; Rh 0.00 -4.40 -2.95; Rh -2.68 -0.02 -4.57; Rh 2.69 -0.02 -4.57; Rh 4.03 -1.10 3.35; Rh -4.03 -1.10 3.34; Rh 0.00 -1.12 5.71; Rh -1.34 2.18 -5.28; Rh 1.34 2.18 -5.28; Rh -1.34 4.37 -3.77; Rh 1.34 4.37 -3.77; Rh 1.35 3.28 5.00; Rh -1.35 3.28 5.00; Rh 1.34 -3.30 5.01; Rh -1.34 -3.30 5.01; Rh -2.69 -1.12 5.71; Rh 2.69 -1.12 5.71; Rh 0.00 -2.21 -6.09; Rh 0.00 6.57 0.03; Rh 1.34 1.07 6.52; Rh -1.34 1.07 6.52; Rh 0.00 -5.51 4.18; Rh -1.34 -4.40 -5.29; Rh 1.35 -4.40 -5.29; Rh -2.69 -2.21 -6.09; Rh 2.69 -2.21 -6.09; Rh -1.34 -0.02 -6.91; Rh 1.34 -0.02 -6.91; Rh 0.00 4.38 -6.09; Rh -4.03 1.07 6.52; Rh 4.03 1.07 6.52; Rh 0.00 2.17 -7.60; Rh 0.00 5.47 5.71; Rh -4.03 -0.02 -6.90; Rh 4.03 -0.02 -6.90; Rh 0.00 6.57 -4.57; Rh 0.00 3.27 7.32; Rh 0.00 -3.32 7.32; Rh -1.34 -1.11 8.04; Rh 1.34 -1.11 8.04; Rh -2.68 2.17 -7.60; Rh 2.69 2.17 -7.60; Rh -2.68 3.27 7.32; Rh 2.69 3.27 7.32; Rh 0.00 -4.42 -7.60; Rh -1.34 -2.21 -8.43; Rh 1.35 -2.21 -8.43; Rh 0.00 1.08 8.84; Rh -4.03 -1.11 8.04; Rh 4.03 -1.11 8.04; Rh 0.00 -0.04 -9.27; Rh -2.69 1.08 8.84; Rh 2.69 1.08 8.84; Rh -1.34 4.38 -8.42; Rh 1.35 4.38 -8.43; Rh -2.68 -0.04 -9.27; Rh 2.69 -0.04 -9.27; Rh -1.34 2.18 -9.90; Rh 1.35 2.18 -9.90; Rh -1.34 3.27 9.65; Rh 1.35 3.27 9.65; Rh -1.34 -3.32 9.65; Rh 1.34 -3.32 9.65; Rh 0.00 -1.13 10.35; Rh 0.00 -5.50 8.84; Rh -2.69 -1.13 10.35; Rh 2.69 -1.13 10.35; Rh -1.34 -4.40 -9.90; Rh 1.35 -4.40 -9.90; Rh 0.00 -2.27 -10.71; Rh -2.68 -2.27 -10.71; Rh 2.69 -2.27 -10.71; Rh -1.34 1.08 11.18; Rh 1.35 1.08 11.18; Rh 0.00 6.54 -9.27; Rh 0.00 4.31 -10.71; Rh 0.00 5.46 10.35; Rh 0.00 1.02 -11.78; Rh -4.03 1.08 11.18; Rh 4.03 1.08 11.18; Rh -2.68 1.02 -11.78; Rh 2.69 1.02 -11.78; Rh 0.00 3.25 12.02; Rh 0.00 -3.33 12.02; Rh -1.34 -1.11 -12.59; Rh 1.35 -1.11 -12.59; Rh -2.68 3.25 12.02; Rh 2.69 3.25 12.02; Rh 0.00 -5.56 -11.78; Rh -4.03 -1.11 -12.59; Rh 4.03 -1.11 -12.59"}, "run_times": ["relaxations with the learned potential PET-MAD, which propose the guest's sites, 3 runs (108 to 128 atoms): 116 to 206 s each on 16 vCPUs (AMD EPYC, Intel Xeon).", "r²SCAN relaxation, 11 runs (108 to 129 atoms): 100 to 736 s each on 8 vCPUs (AMD EPYC, Intel Xeon).", "r²SCAN single point, with a search for lower electronic states, in the DFT code, 3 runs (108 to 128 atoms): 33 to 144 s each on one H200.", "PBEsol stresses of the perfect crystal, for its lattice, in the DFT code (1 atoms): 6 s on 16 vCPUs (AMD EPYC).", "PBEsol single point, with a search for lower electronic states, in the DFT code, 2 runs (108 atoms): 144 to 349 s each on 8 vCPUs (AMD EPYC).", "RPBE stresses of the perfect crystal, for its lattice, in the DFT code (1 atoms): 5 s on 16 vCPUs (AMD EPYC).", "RPBE single point, with a search for lower electronic states, in the DFT code, 2 runs (108 atoms): 247 to 345 s each on 8 vCPUs (AMD EPYC).", "r²SCAN single point, with a search for lower electronic states, in the DFT code, 10 runs (128 to 129 atoms): 667 to 3,334 s each on 16 vCPUs (AMD EPYC, Intel Xeon).", "PBEsol single point, with a search for lower electronic states, in the DFT code, 2 runs (128 atoms): 332 to 897 s each on 16 vCPUs (AMD EPYC, Intel Xeon).", "PBEsol single point, with a search for lower electronic states, in the DFT code (128 atoms): 25 s on one H200.", "RPBE single point, with a search for lower electronic states, in the DFT code, 2 runs (128 atoms): 296 to 710 s each on 16 vCPUs (AMD EPYC 9R45, Intel Xeon).", "RPBE single point, with a search for lower electronic states, in the DFT code (128 atoms): 21 s on one H200.", "r²SCAN relaxation, 5 runs (128 to 129 atoms): 202 to 337 s each on 16 vCPUs (AMD EPYC, AMD EPYC 9R45, Intel Xeon).", "PBEsol single point, with a search for lower electronic states, in the DFT code, 2 runs (128 atoms): 33 to 38 s each on one H100.", "RPBE single point, with a search for lower electronic states, in the DFT code, 2 runs (128 atoms): 31 to 32 s each on one H100."]}